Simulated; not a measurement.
{"material": "R-3m RbPrSe₂(10-14) on P6₃/mmc MoTe₂(0001)", "family": "junctions of semiconductors and insulators", "design": {"substrate": "MoTe2", "film": "RbPrSe2", "fit": 1}, "method": "One abrupt interface between two stoichiometric slabs in vacuum, at 0 K, with the film strained to the substrate. Indices are on the axes of each space group's standard setting. Each crystal was relaxed beforehand in r²SCAN+rVV10 in VASP. The learned potential PET-MAD ranked its faces and endings, and with D3 chose the arrangement, and but for magnetic metals and some other magnets set the film's thinning and inner displacements and each slab's far face, which DFT holds as they are. r²SCAN+rVV10 in our DFT code (PAW, 480 eV, dipole correction) relaxed up to 6 Å on each side of the interface, and the same atoms of each slab alone, for up to three pairs of endings. The values are those of the pair with the highest work of separation less the cost of its two cuts, which is the potential's less what the bare slabs gain in DFT. Band edges are those of the unstrained bulk crystals in HSE06, plus any spin–orbit shift from r²SCAN in VASP, lined up by the atoms' potentials in each slab's middle, and followed to the interface along any field there.", "check_against_measurements": {"summary": "The valence offsets were compared with published measurements on 103 pairs, whatever face was measured, and the conduction offsets on 40, many of them derived from measured gaps. They were 0.91 and 0.93 eV off (root mean square). Half of the valence offsets were within 0.38 eV, but 19 missed by over 1 eV, and the worst by 3.9 eV. Sorted afterwards, those with a face that is said to be made neutral by a partly filled plane, or with a warning of a field, did no better than predicting no change, and those with a gap of over 6 eV were about 1.2 eV off. The work and the dipole are unchecked. About a fifth of the library was added after this comparison: most of its magnets, ordered alloys and semimetals, every crystal of over 24 atoms, and those with Pr, Nd or a noble gas.", "properties": {"valence offset": {"bar": "missed, with a mean error in a change of 0.92 eV, against a bar of 0.35 and 1.76 for predicting no change", "least_change_taken_as_resolved": "0.95 eV"}, "conduction offset": {"bar": "missed, with a mean error in a change of 0.70 eV, against a bar of 0.35 and 1.42 for predicting no change", "least_change_taken_as_resolved": "0.95 eV"}}}, "warnings": ["The 4f electrons of Pr are held in the core, as for a trivalent atom, by pslibrary's PAW files with an added f projector that was set by agreement with VASP.", "In real RbPrSe₂, 4f levels can lie inside this gap, which may then be narrower, and neither code has them.", "Nothing tests how far the two crystals would react in time, or whether this interface could be grown. Other faces, endings or oxygen contents can give very different values."], "substrate": {"formula": "MoTe2", "space_group": "P6_3/mmc", "lattice_lengths_A": [3.546, 3.546, 14.239], "face": "(0001)", "cells_in_the_ending": 1, "outer_planes_before_relaxing": "Te, Mo at 1.8 Å", "on_the_relaxed_bare_face": "each element's outermost atom lies at a depth of 0.0 Å for Te and 1.8 Å for Mo", "hse06_gap_eV": 1.21, "r2scan_rvv10_gap_without_spin_orbit_coupling_eV": 0.9, "spin_orbit_coupling_included": true, "bare_ionisation_energy_eV": 5.14, "bare_electron_affinity_eV": 3.93}, "film": {"formula": "RbPrSe2", "space_group": "R-3m", "lattice_lengths_A": [4.378, 4.378, 23.768], "face": "(10-14)", "cells_in_the_ending": 1, "outer_planes_before_relaxing": "RbPrSe, Se at 0.4 Å", "on_the_relaxed_bare_face": "each element's outermost atom lies at a depth of 0.0 Å for Se, 0.0 Å for Rb and 0.4 Å for Pr", "note": "The lattice lengths are the unstrained crystal's, and the bare levels the strained film's.", "hse06_gap_eV": 2.51, "r2scan_rvv10_gap_without_spin_orbit_coupling_eV": 2.19, "spin_orbit_coupling_included": true, "bare_ionisation_energy_eV": 4.9, "bare_electron_affinity_eV": 2.39}, "fit": "3 cells of RbPrSe₂(10-14) on 11 of MoTe₂(0001), with [20-2-1] along [5-4-10], in 119.8 Å² and 204 atoms; the film is strained by +1.4% and −4.3% in the plane and +0.8% along its normal", "values": {"valence_offset_eV": -0.0, "conduction_offset_eV": 1.31, "work_of_separation_J_per_m2": 0.33, "shortest_distance_across_A": 3.72, "interface_dipole_eV": -0.24, "alignment": "between types I and II, as the two valence edges are nearly level"}, "standard_errors": {}, "definitions": {"valence_offset_eV": "The film's valence edge less the substrate's.", "conduction_offset_eV": "The film's conduction edge less the substrate's.", "work_of_separation_J_per_m2": "The energy to part the interface into two relaxed slabs, with the film still strained.", "shortest_distance_across_A": "The shortest distance between an atom of the substrate and one of the film.", "interface_dipole_eV": "How far joining raises the film's levels against the substrate's, from where a common vacuum level puts them."}, "search": ["the learned potential PET-MAD, with D3's dispersion, relaxed 32 placings, and has a work of separation of 0.42 J/m² for this one", "MoTe₂ ends, before relaxing and in one cell of its face, in Te, Mo at 1.8 Å", "RbPrSe₂ ends, before relaxing and in one cell of its face, in RbPrSe, Se at 0.4 Å", "the potential has no spin, and was given La in place of Pr"], "other_endings": [], "bonding": "shortest distance across 3.72 Å (Se–Te, the film's atom first); contacts within 1.17 times their covalent radii and 0.7 Å of both atoms' shortest: Rb–Te 5.8 per nm² at 3.72–4.12 Å, Pr–Te 2.5 per nm² at 3.94–3.96 Å", "structure": {"cell_A": [[-1.773, 9.212, 0.0], [-12.41, -3.071, 0.0], [0.0, 0.0, 60.48]], "symbols": "Te Mo Te Te Mo Te Te Mo Te Te Mo Te Te Mo Te Te Mo Te Te Mo Te Te Mo Te Te Mo Te Te Mo Te Te Mo Te Te Mo Te Te Mo Te Te Mo Te Te Mo Te Te Mo Te Te Mo Te Te Mo Te Te Mo Te Te Mo Te Te Mo Te Te Mo Te Te Mo Te Te Mo Te Te Mo Te Te Mo Te Te Mo Te Te Mo Te Te Mo Te Te Mo Te Te Mo Te Te Mo Te Te Mo Te Te Mo Te Te Mo Te Te Mo Te Te Mo Te Te Mo Te Te Mo Te Te Mo Te Te Mo Te Te Mo Te Te Mo Te Te Mo Te Se Rb Pr Se Se Rb Pr Se Se Rb Pr Se Se Rb Pr Se Se Rb Pr Se Se Rb Pr Se Se Rb Pr Se Se Rb Pr Se Se Rb Pr Se Se Rb Pr Se Se Rb Pr Se Se Rb Pr Se Se Rb Pr Se Se Rb Pr Se Se Rb Pr Se Se Rb Pr Se Se Rb Pr Se Se Rb Pr Se", "substrate_atoms": 132, "positions_from_the_learned_potential_A": [[-8.87, 1.02, 7.91], [-10.64, 2.05, 9.7], [-8.87, 1.02, 11.5], [-10.64, 2.05, 14.97], [-8.86, 1.02, 16.77], [-10.64, 2.05, 18.56], [-8.86, 1.02, 22.09], [-10.64, 2.05, 23.89], [-8.86, 1.02, 25.68], [-10.64, 2.05, 29.2], [-8.87, 1.02, 30.98], [-10.64, 2.05, 32.77], [-10.64, 4.09, 7.91], [-12.42, 5.12, 9.7], [-10.64, 4.09, 11.5], [-12.41, 5.12, 14.97], [-10.64, 4.09, 16.77], [-12.41, 5.12, 18.56], [-10.64, 4.09, 22.09], [-12.41, 5.12, 23.89], [-10.64, 4.09, 25.68], [-12.42, 5.12, 29.19], [-10.65, 4.11, 30.99], [-12.45, 5.12, 32.77], [-5.32, 1.02, 7.91], [-7.1, 2.05, 9.7], [-5.32, 1.02, 11.5], [-7.09, 2.05, 14.97], [-5.32, 1.02, 16.77], [-7.09, 2.05, 18.56], [-5.32, 1.02, 22.09], [-7.09, 2.05, 23.89], [-5.32, 1.02, 25.68], [-7.11, 2.04, 29.17], [-5.32, 1.02, 30.95], [-7.08, 2.05, 32.74], [-7.1, 4.09, 7.91], [-8.87, 5.12, 9.7], [-7.1, 4.09, 11.5], [-8.86, 5.12, 14.97], [-7.09, 4.09, 16.77], [-8.86, 5.12, 18.56], [-7.09, 4.09, 22.09], [-8.86, 5.12, 23.89], [-7.09, 4.09, 25.68], [-8.88, 5.12, 29.18], [-7.1, 4.1, 30.95], [-8.86, 5.11, 32.77], [-8.87, 7.17, 7.91], [-8.87, -1.02, 9.7], [-8.87, 7.16, 11.5], [-8.86, -1.02, 14.97], [-8.86, 7.17, 16.77], [-8.86, -1.02, 18.56], [-8.86, 7.17, 22.09], [-8.86, -1.02, 23.89], [-8.86, 7.17, 25.68], [-8.87, -1.03, 29.19], [-8.86, 7.16, 30.97], [-8.85, -1.04, 32.77], [-1.78, 1.02, 7.91], [-3.55, 2.05, 9.7], [-1.78, 1.02, 11.5], [-3.55, 2.05, 14.97], [-1.77, 1.02, 16.77], [-3.55, 2.05, 18.56], [-1.77, 1.02, 22.09], [-3.55, 2.05, 23.89], [-1.77, 1.02, 25.68], [-3.55, 2.04, 29.15], [-1.78, 1.03, 30.95], [-3.55, 2.04, 32.74], [-3.55, 4.09, 7.91], [-5.33, 5.12, 9.7], [-3.55, 4.09, 11.5], [-5.32, 5.12, 14.97], [-3.55, 4.09, 16.77], [-5.32, 5.12, 18.56], [-3.55, 4.09, 22.09], [-5.32, 5.12, 23.89], [-3.55, 4.09, 25.68], [-5.33, 5.12, 29.15], [-3.55, 4.09, 30.94], [-5.32, 5.12, 32.72], [-5.32, 7.17, 7.91], [-5.33, -1.02, 9.7], [-5.32, 7.16, 11.5], [-5.32, -1.02, 14.97], [-5.32, 7.17, 16.77], [-5.32, -1.02, 18.56], [-5.32, 7.17, 22.09], [-5.32, -1.02, 23.89], [-5.32, 7.17, 25.68], [-5.33, -1.03, 29.16], [-5.33, 7.17, 30.95], [-5.31, -1.02, 32.76], [-10.64, -2.05, 7.91], [-12.42, -1.02, 9.7], [-10.64, -2.05, 11.5], [-12.41, -1.02, 14.97], [-10.64, -2.05, 16.77], [-12.41, -1.02, 18.56], [-10.64, -2.05, 22.09], [-12.41, -1.02, 23.89], [-10.64, -2.05, 25.68], [-12.4, -1.02, 29.18], [-10.64, -2.05, 30.98], [-12.42, -1.03, 32.77], [-12.42, 1.02, 7.91], [-1.78, 5.12, 9.7], [-12.42, 1.02, 11.5], [-1.77, 5.12, 14.97], [-12.41, 1.02, 16.77], [-1.77, 5.12, 18.56], [-12.41, 1.02, 22.09], [-1.77, 5.12, 23.89], [-12.41, 1.02, 25.68], [-1.76, 5.12, 29.17], [-12.41, 1.02, 30.98], [-1.79, 5.11, 32.74], [-1.78, 7.17, 7.91], [-3.55, 8.19, 9.7], [-1.78, 7.16, 11.5], [-3.55, 8.19, 14.97], [-1.77, 7.17, 16.77], [-3.55, 8.19, 18.56], [-1.77, 7.17, 22.09], [-3.55, 8.19, 23.89], [-1.77, 7.17, 25.68], [-3.55, 8.19, 29.16], [-1.8, 7.17, 30.97], [-3.58, 8.21, 32.75], [-12.49, 0.13, 52.57], [-10.87, 3.28, 52.53], [-9.99, -1.24, 52.19], [-13.37, 5.4, 52.17], [-9.97, -1.38, 49.27], [-12.48, 0.71, 49.15], [-13.36, 5.26, 49.16], [-10.85, 3.78, 48.96], [-13.36, 5.26, 46.1], [-9.97, -0.85, 45.9], [-10.85, 3.76, 45.9], [-12.48, 1.23, 45.69], [-10.91, 3.78, 42.88], [-13.43, 5.86, 42.68], [-12.54, 1.25, 42.68], [-10.03, -0.25, 42.47], [-12.55, 1.25, 39.66], [-10.92, 4.34, 39.46], [-10.04, -0.25, 39.4], [-11.66, -2.79, 39.29], [-10.04, -0.35, 36.45], [-12.52, 1.74, 36.08], [-9.27, 7.35, 36.28], [-10.88, 4.9, 36.15], [-8.35, 1.16, 52.57], [-6.73, 4.3, 52.53], [-5.85, -0.22, 52.19], [-9.24, 6.42, 52.17], [-5.84, -0.35, 49.27], [-8.34, 1.74, 49.15], [-9.22, 6.29, 49.16], [-6.71, 4.8, 48.96], [-9.23, 6.29, 46.1], [-5.83, 0.18, 45.9], [-6.72, 4.78, 45.9], [-8.35, 2.26, 45.69], [-6.77, 4.8, 42.88], [-9.29, 6.88, 42.68], [-8.4, 2.27, 42.68], [-5.89, 0.77, 42.47], [-8.41, 2.28, 39.65], [-6.78, 5.37, 39.45], [-5.9, 0.78, 39.4], [-7.52, -1.76, 39.27], [-5.88, 0.69, 36.43], [-8.41, 2.77, 36.09], [-5.13, 8.34, 36.3], [-6.78, 5.92, 36.11], [-4.21, 2.18, 52.57], [-2.59, 5.33, 52.53], [-1.71, 0.8, 52.19], [-5.1, 7.45, 52.17], [-1.7, 0.67, 49.27], [-4.21, 2.76, 49.15], [-5.08, 7.31, 49.16], [-2.57, 5.83, 48.96], [-5.09, 7.31, 46.1], [-1.7, 1.2, 45.9], [-2.58, 5.81, 45.9], [-4.21, 3.28, 45.69], [-2.64, 5.82, 42.88], [-5.15, 7.9, 42.68], [-4.26, 3.3, 42.68], [-1.76, 1.79, 42.47], [-4.28, 3.3, 39.65], [-2.65, 6.38, 39.47], [-1.77, 1.8, 39.4], [-3.38, -0.74, 39.28], [-1.75, 1.68, 36.43], [-4.25, 3.81, 36.06], [-13.4, 6.28, 36.32], [-2.61, 6.92, 36.16]], "relaxed_positions_A": [[-8.87, 1.02, 7.91], [-10.64, 2.05, 9.7], [-8.87, 1.02, 11.5], [-10.64, 2.05, 14.97], [-8.86, 1.02, 16.77], [-10.64, 2.05, 18.56], [-8.86, 1.02, 22.09], [-10.64, 2.05, 23.89], [-8.86, 1.02, 25.68], [-10.64, 2.05, 29.19], [-8.86, 1.02, 30.98], [-10.64, 2.05, 32.77], [-10.64, 4.09, 7.91], [-12.42, 5.12, 9.7], [-10.64, 4.09, 11.5], [-12.41, 5.12, 14.97], [-10.64, 4.09, 16.77], [-12.41, 5.12, 18.56], [-10.64, 4.09, 22.09], [-12.41, 5.12, 23.89], [-10.64, 4.09, 25.68], [-12.42, 5.12, 29.19], [-10.65, 4.1, 30.99], [-12.45, 5.12, 32.78], [-5.32, 1.02, 7.91], [-7.1, 2.05, 9.7], [-5.32, 1.02, 11.5], [-7.09, 2.05, 14.97], [-5.32, 1.02, 16.77], [-7.09, 2.05, 18.56], [-5.32, 1.02, 22.09], [-7.09, 2.05, 23.89], [-5.32, 1.02, 25.68], [-7.11, 2.04, 29.16], [-5.32, 1.02, 30.94], [-7.08, 2.05, 32.74], [-7.1, 4.09, 7.91], [-8.87, 5.12, 9.7], [-7.1, 4.09, 11.5], [-8.86, 5.12, 14.97], [-7.09, 4.09, 16.77], [-8.86, 5.12, 18.56], [-7.09, 4.09, 22.09], [-8.86, 5.12, 23.89], [-7.09, 4.09, 25.68], [-8.89, 5.11, 29.17], [-7.1, 4.09, 30.95], [-8.86, 5.11, 32.76], [-8.87, 7.17, 7.91], [-8.87, -1.02, 9.7], [-8.87, 7.16, 11.5], [-8.86, -1.02, 14.97], [-8.86, 7.17, 16.77], [-8.86, -1.02, 18.56], [-8.86, 7.17, 22.09], [-8.86, -1.02, 23.89], [-8.86, 7.17, 25.68], [-8.87, -1.03, 29.19], [-8.86, 7.15, 30.96], [-8.84, -1.04, 32.77], [-1.78, 1.02, 7.91], [-3.55, 2.05, 9.7], [-1.78, 1.02, 11.5], [-3.55, 2.05, 14.97], [-1.77, 1.02, 16.77], [-3.55, 2.05, 18.56], [-1.77, 1.02, 22.09], [-3.55, 2.05, 23.89], [-1.77, 1.02, 25.68], [-3.55, 2.04, 29.15], [-1.78, 1.03, 30.96], [-3.56, 2.05, 32.74], [-3.55, 4.09, 7.91], [-5.33, 5.12, 9.7], [-3.55, 4.09, 11.5], [-5.32, 5.12, 14.97], [-3.55, 4.09, 16.77], [-5.32, 5.12, 18.56], [-3.55, 4.09, 22.09], [-5.32, 5.12, 23.89], [-3.55, 4.09, 25.68], [-5.33, 5.12, 29.15], [-3.55, 4.08, 30.93], [-5.32, 5.11, 32.72], [-5.32, 7.17, 7.91], [-5.33, -1.02, 9.7], [-5.32, 7.16, 11.5], [-5.32, -1.02, 14.97], [-5.32, 7.17, 16.77], [-5.32, -1.02, 18.56], [-5.32, 7.17, 22.09], [-5.32, -1.02, 23.89], [-5.32, 7.17, 25.68], [-5.33, -1.03, 29.15], [-5.33, 7.16, 30.95], [-5.31, -1.02, 32.75], [-10.64, -2.05, 7.91], [-12.42, -1.02, 9.7], [-10.64, -2.05, 11.5], [-12.41, -1.02, 14.97], [-10.64, -2.05, 16.77], [-12.41, -1.02, 18.56], [-10.64, -2.05, 22.09], [-12.41, -1.02, 23.89], [-10.64, -2.05, 25.68], [-12.4, -1.02, 29.18], [-10.64, -2.05, 30.98], [-12.42, -1.03, 32.77], [-12.42, 1.02, 7.91], [-1.78, 5.12, 9.7], [-12.42, 1.02, 11.5], [-1.77, 5.12, 14.97], [-12.41, 1.02, 16.77], [-1.77, 5.12, 18.56], [-12.41, 1.02, 22.09], [-1.77, 5.12, 23.89], [-12.41, 1.02, 25.68], [-1.76, 5.12, 29.17], [-12.41, 1.02, 30.98], [-1.8, 5.11, 32.75], [-1.78, 7.17, 7.91], [-3.55, 8.19, 9.7], [-1.78, 7.16, 11.5], [-3.55, 8.19, 14.97], [-1.77, 7.17, 16.77], [-3.55, 8.19, 18.56], [-1.77, 7.17, 22.09], [-3.55, 8.19, 23.89], [-1.77, 7.17, 25.68], [-3.55, 8.19, 29.16], [-1.8, 7.17, 30.98], [-3.58, 8.21, 32.75], [-12.47, 0.07, 52.54], [-10.85, 3.22, 52.5], [-9.97, -1.3, 52.15], [-13.36, 5.34, 52.14], [-9.96, -1.44, 49.23], [-12.47, 0.65, 49.12], [-13.34, 5.2, 49.13], [-10.83, 3.72, 48.92], [-13.35, 5.2, 46.07], [-9.96, -0.91, 45.87], [-10.84, 3.7, 45.87], [-12.47, 1.17, 45.66], [-10.9, 3.71, 42.85], [-13.41, 5.79, 42.65], [-12.52, 1.19, 42.65], [-10.02, -0.31, 42.44], [-12.55, 1.22, 39.63], [-10.92, 4.31, 39.47], [-10.03, -0.25, 39.43], [-11.64, -2.8, 39.31], [-10.04, -0.34, 36.46], [-12.53, 1.75, 36.11], [-9.28, 7.37, 36.4], [-10.87, 4.94, 36.14], [-8.34, 1.1, 52.54], [-6.72, 4.24, 52.5], [-5.84, -0.28, 52.15], [-9.22, 6.36, 52.14], [-5.82, -0.42, 49.23], [-8.33, 1.67, 49.12], [-9.21, 6.23, 49.13], [-6.7, 4.74, 48.92], [-9.21, 6.22, 46.07], [-5.82, 0.12, 45.87], [-6.7, 4.72, 45.87], [-8.33, 2.2, 45.66], [-6.76, 4.74, 42.85], [-9.28, 6.82, 42.65], [-8.39, 2.21, 42.65], [-5.88, 0.71, 42.44], [-8.41, 2.25, 39.63], [-6.78, 5.33, 39.44], [-5.89, 0.78, 39.42], [-7.5, -1.77, 39.3], [-5.88, 0.7, 36.44], [-8.41, 2.78, 36.14], [-5.13, 8.37, 36.4], [-6.77, 5.96, 36.07], [-4.2, 2.12, 52.54], [-2.58, 5.27, 52.5], [-1.7, 0.74, 52.15], [-5.09, 7.39, 52.14], [-1.68, 0.61, 49.23], [-4.19, 2.7, 49.12], [-5.07, 7.25, 49.13], [-2.56, 5.76, 48.92], [-5.08, 7.25, 46.07], [-1.68, 1.14, 45.87], [-2.57, 5.75, 45.87], [-4.2, 3.22, 45.66], [-2.62, 5.76, 42.85], [-5.14, 7.84, 42.65], [-4.25, 3.24, 42.65], [-1.74, 1.73, 42.44], [-4.27, 3.27, 39.63], [-2.64, 6.35, 39.47], [-1.76, 1.79, 39.42], [-3.37, -0.76, 39.3], [-1.75, 1.69, 36.44], [-4.25, 3.81, 36.1], [-13.4, 6.31, 36.41], [-2.61, 6.95, 36.15]], "largest_force_eV_per_A": 0.052}, "run_times": ["structure search with the learned potential PET-MAD and D3 (204 atoms): 146 s on 16 vCPUs (Intel Xeon).", "r²SCAN+rVV10 potentials and edges of a bulk crystal in our DFT code, 2 runs (4 to 6 atoms): 4 to 6 s each on 16 vCPUs (AMD EPYC).", "HSE06 band edges of a bulk crystal in our DFT code (6 atoms): 31 s on 16 vCPUs (Intel Xeon).", "HSE06 band edges of a bulk crystal in our DFT code (4 atoms): 21 s on 16 vCPUs (AMD EPYC).", "r²SCAN+rVV10 relaxation of a slab in our DFT code, 3 runs (72 to 204 atoms): 47 to 1,504 s each on 16 vCPUs (AMD EPYC).", "r²SCAN+rVV10 single point of a slab in our DFT code, 3 runs (72 to 204 atoms): 22 to 418 s each on 16 vCPUs (AMD EPYC)."]}